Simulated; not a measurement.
{"material": "Fd-3m Pd₁₃Te₃(110) on R-3m KPrS₂(10-14)", "family": "metals on semiconductors and insulators", "design": {"substrate": "KPrS2", "film": "Pd13Te3", "fit": 1}, "method": "One abrupt interface between two stoichiometric slabs in vacuum, at 0 K, with the film strained to the substrate. Indices are on the axes of each space group's standard setting. Each crystal was relaxed beforehand in r²SCAN+rVV10 in VASP. The learned potential PET-MAD ranked its faces and endings, and with D3 chose the arrangement, and but for magnetic metals and some other magnets set the film's thinning and inner displacements and each slab's far face, which DFT holds as they are. r²SCAN+rVV10 in our DFT code (PAW, 480 eV, dipole correction) relaxed up to 6 Å on each side of the interface, and the same atoms of each slab alone, for up to three pairs of endings. The values are those of the pair with the highest work of separation less the cost of its two cuts, which is the potential's less what the bare slabs gain in DFT. Band edges are those of the unstrained bulk crystals in HSE06, plus any spin–orbit shift from r²SCAN in VASP, lined up by the atoms' potentials in each slab's middle, and followed to the interface along any field there.", "check_against_measurements": {"summary": "The barriers were compared with published measurements on 249 pairs, whatever face was measured and with a pair's two barriers related by its measured gap, and were 0.45 eV off for electrons and 0.53 for holes (root mean square), with the largest misses on wide gaps. Their differences between two substrates under one metal beat predicting none, though for electrons only narrowly without the gaps of over 5 eV, but those between two metals on one substrate didn't: they were 0.44 eV off against 0.38, though 70% of those measured at 0.2 eV or more had the right sign. The works were compared with those of 62 pairs, mostly from liquid drops on ceramics or glass and then raised by 28% (the median by which the solid metals' calculated surface energies exceed their liquids' measured surface tensions), and were 0.76 J/m² too high on average, most of all on nitrides, SiC and diamond, and their differences were worse than predicting none (1.04 against 0.54 J/m²). The dipole is unchecked. Where two metals' barriers were calculated to differ by 0.65 eV or more, the measured difference was typically a third of that, so a ranking of metals is the calculation's, and may not hold in real contacts. The 25 electron barriers that were calculated at 0.6 eV or less, with 1.5 eV or more for holes, were 0.5 eV too low on average. About a fifth of the library was added after this comparison: most of its magnets, ordered alloys and semimetals, every crystal of over 24 atoms, and those with Pr, Nd or a noble gas. Eleven electron barriers with those metals, seven of them Cr's, were then 0.77 eV off, or 0.43 without Cr on BN, which was 2.2 eV too low. Three more were stopped unfinished.", "properties": {"electron barrier": {"bar": "missed, with an error in a change of substrate of 0.63 eV, against a bar of 0.40 and 1.31 for predicting no change", "least_change_taken_as_resolved": "0.65 eV"}, "hole barrier": {"bar": "missed, with an error in a change of substrate of 0.80 eV, against a bar of 0.40 and 1.71 for predicting no change", "least_change_taken_as_resolved": "0.8 eV"}}, "failed": {"a barrier's change between two metals on one substrate": "an error of 0.44 eV, against a bar of 0.40 and 0.38 for predicting no change", "work of separation": "an error in a change of 1.04 J/m², against a bar of 0.45 and 0.54 for predicting no change"}}, "known_limit": "Against measurements of liquid metals on crystals with a gap, this method's works of separation did worse than predicting no change. They are those of ideal, clean faces, and can be many times the measured ones, above all on diamond, SiC and nitrides.", "warnings": ["The 4f electrons of Pr are held in the core, as for a trivalent atom, by pslibrary's PAW files with an added f projector that was set by agreement with VASP.", "In real KPrS₂, 4f levels can lie inside this gap, which may then be narrower, and neither code has them.", "Only those faces of Pd₁₃Te₃ that have small cells were tried, so it may have one of lower energy.", "Nothing tests how far the two crystals would react in time, or whether this interface could be grown. Other faces, endings or oxygen contents can give very different values."], "substrate": {"formula": "KPrS2", "space_group": "R-3m", "lattice_lengths_A": [4.207, 4.207, 21.896], "face": "(10-14)", "cells_in_the_ending": 1, "outer_planes_before_relaxing": "KPrS, S at 0.3 Å", "on_the_relaxed_bare_face": "each element's outermost atom lies at a depth of 0.0 Å for S, 0.0 Å for K and 0.3 Å for Pr", "hse06_gap_eV": 3.08, "r2scan_rvv10_gap_without_spin_orbit_coupling_eV": 2.54, "spin_orbit_coupling_included": true, "bare_ionisation_energy_eV": 5.39, "bare_electron_affinity_eV": 2.32}, "film": {"formula": "Pd13Te3", "space_group": "Fd-3m", "lattice_lengths_A": [12.745, 12.745, 12.745], "face": "(110)", "cells_in_the_ending": 1, "outer_planes_before_relaxing": "Pd₈Te₂, Pd₆ at 0.3 Å, Pd₁₂Te₄ at 2.4 Å", "on_the_relaxed_bare_face": "each element's outermost atom lies at a depth of 0.0 Å for Te and 0.2 Å for Pd", "note": "The lattice lengths are the unstrained crystal's, and the bare levels the strained film's.", "bare_work_function_eV": 5.02}, "fit": "1 cell of Pd₁₃Te₃(110) on 3 of KPrS₂(10-14), with [1-10] along [20-2-1], in 110.7 Å² and 168 atoms; the film is strained by −1.0% and −2.7% in the plane and +1.9% along its normal", "values": {"electron_barrier_eV": 1.08, "hole_barrier_eV": 2.0, "work_of_separation_J_per_m2": 1.13, "shortest_distance_across_A": 2.39, "interface_dipole_eV": 1.62}, "standard_errors": {}, "definitions": {"electron_barrier_eV": "The substrate's conduction edge less the Fermi level.", "hole_barrier_eV": "The Fermi level less the substrate's valence edge.", "work_of_separation_J_per_m2": "The energy to part the interface into two relaxed slabs, with the film still strained.", "shortest_distance_across_A": "The shortest distance between an atom of the substrate and one of the film.", "interface_dipole_eV": "How far joining raises the film's levels against the substrate's, from where a common vacuum level puts them."}, "search": ["the learned potential PET-MAD, with D3's dispersion, relaxed 32 placings of 2 pairs of endings, and has a work of separation of 1.24 J/m² for this one", "KPrS₂ ends, before relaxing and in one cell of its face, in KPrS, S at 0.3 Å", "Pd₁₃Te₃ ends, before relaxing and in one cell of its face, in Pd₈Te₂, Pd₆ at 0.3 Å, Pd₁₂Te₄ at 2.4 Å", "the potential has no spin, and was given La in place of Pr"], "other_endings": ["in the same DFT with Pd₁₃Te₃ ending in Pd₁₂Te₄, Pd₈Te₂ at 2.2 Å, Pd₆ at 2.4 Å, which ranks 0.27 J/m² behind: electron barrier 1.17 eV, hole barrier 1.90 eV, dipole +1.25 eV and work of separation 0.87 J/m², with a bare work function of 4.74 eV for Pd₁₃Te₃ and Pd–S nearest across (its joined cell's furthest atom, of Te, moved 0.80 Å)"], "bonding": "shortest distance across 2.39 Å (Pd–S, the film's atom first); contacts within 1.17 times their covalent radii and 0.7 Å of both atoms' shortest: Pd–S 7.2 per nm² at 2.39–2.80 Å, Pd–Pr 4.5 per nm² at 2.88–3.45 Å, Pd–K 5.4 per nm² at 3.02–3.51 Å, Te–Pr 0.9 per nm² at 3.17 Å, Te–K 0.9 per nm² at 3.34 Å", "structure": {"cell_A": [[0.0, 8.768, 0.0], [-12.622, 0.0, 0.0], [0.0, 0.0, 44.8]], "symbols": "S K Pr S S K Pr S S K Pr S S K Pr S S K Pr S S K Pr S S K Pr S S K Pr S S K Pr S S K Pr S S K Pr S S K Pr S S K Pr S S K Pr S S K Pr S S K Pr S S K Pr S S K Pr S Pd Pd Pd Pd Pd Pd Pd Pd Pd Pd Pd Pd Te Te Te Te Pd Pd Pd Pd Pd Pd Pd Pd Te Te Pd Pd Pd Pd Pd Pd Pd Pd Pd Pd Pd Pd Pd Pd Pd Pd Pd Pd Te Te Te Te Pd Pd Pd Pd Pd Pd Pd Pd Te Te Pd Pd Pd Pd Pd Pd Pd Pd Pd Pd Pd Pd Pd Pd Pd Pd Pd Pd Te Te Te Te Pd Pd Pd Pd Pd Pd Pd Pd Te Te Pd Pd Pd Pd Pd Pd", "substrate_atoms": 72, "positions_from_the_learned_potential_A": [[-4.21, 1.02, 7.27], [-6.31, 7.36, 7.34], [-6.31, 2.86, 7.52], [-8.41, 4.88, 7.57], [-6.31, 3.03, 10.33], [-4.21, 0.63, 10.45], [-4.21, 5.05, 10.43], [-6.32, 7.01, 10.59], [-4.21, 5.13, 13.36], [-6.31, 2.71, 13.51], [-6.31, 7.09, 13.51], [-8.41, 0.29, 13.67], [-6.31, 7.15, 16.39], [-4.21, 4.73, 16.55], [-4.21, 0.35, 16.55], [-6.31, 2.31, 16.7], [-4.2, 0.44, 19.41], [-6.28, 6.78, 19.53], [-6.3, 2.42, 19.61], [-8.45, 4.41, 19.76], [-6.32, 2.45, 22.45], [-8.35, 0.05, 22.52], [-8.42, 4.54, 22.65], [-6.3, 6.48, 22.56], [-12.62, 1.02, 7.27], [-2.1, 7.36, 7.34], [-2.1, 2.86, 7.52], [-4.21, 4.88, 7.57], [-2.1, 3.03, 10.33], [-0.0, 0.63, 10.45], [-0.0, 5.05, 10.43], [-2.11, 7.01, 10.59], [-0.0, 5.13, 13.36], [-2.1, 2.71, 13.51], [-2.1, 7.09, 13.51], [-4.21, 0.29, 13.67], [-2.1, 7.15, 16.39], [-0.0, 4.73, 16.55], [-0.0, 0.35, 16.55], [-2.1, 2.31, 16.7], [-12.61, 0.43, 19.44], [-2.1, 6.77, 19.59], [-2.11, 2.43, 19.63], [-4.2, 4.38, 19.74], [-2.15, 2.43, 22.49], [-4.24, 0.03, 22.49], [-4.2, 4.49, 22.73], [-2.12, 6.44, 22.66], [-8.41, 1.02, 7.27], [-10.52, 7.36, 7.34], [-10.52, 2.86, 7.52], [-0.0, 4.88, 7.57], [-10.52, 3.03, 10.33], [-8.42, 0.63, 10.45], [-8.42, 5.05, 10.43], [-10.52, 7.01, 10.59], [-8.41, 5.13, 13.36], [-10.52, 2.71, 13.51], [-10.52, 7.09, 13.51], [-12.62, 0.29, 13.67], [-10.52, 7.15, 16.39], [-8.41, 4.73, 16.55], [-8.41, 0.35, 16.55], [-10.52, 2.31, 16.7], [-8.42, 0.43, 19.43], [-10.53, 6.8, 19.63], [-10.51, 2.41, 19.65], [-12.59, 4.38, 19.84], [-10.42, 2.45, 22.64], [-12.6, 0.07, 22.49], [-0.06, 4.42, 22.82], [-10.54, 6.52, 23.27], [-9.16, 4.41, 36.54], [-12.31, 0.02, 36.54], [-4.4, 2.25, 36.65], [-4.4, 6.58, 36.65], [-1.55, 6.19, 36.53], [-7.2, 7.13, 36.52], [-1.55, 2.64, 36.52], [-7.19, 1.71, 36.52], [-2.63, 0.03, 36.51], [-6.22, 4.42, 36.49], [-9.32, 0.04, 36.52], [-12.13, 4.42, 36.52], [-5.46, 0.03, 37.53], [-3.19, 4.42, 37.47], [-10.74, 2.22, 36.78], [-10.72, 6.61, 36.78], [-3.93, 4.41, 34.9], [-4.91, 0.03, 34.91], [-9.13, 6.55, 34.58], [-12.29, 6.66, 34.55], [-12.28, 2.16, 34.55], [-9.13, 2.27, 34.59], [-7.57, 0.03, 34.26], [-1.25, 4.42, 34.27], [-1.2, 0.03, 34.36], [-7.63, 4.41, 34.36], [-5.91, 2.44, 34.23], [-2.91, 2.01, 34.24], [-2.92, 6.82, 34.24], [-5.9, 6.38, 34.24], [-10.8, 4.41, 34.14], [-10.63, 0.03, 34.14], [-2.81, 0.04, 32.11], [-6.0, 4.41, 32.1], [-10.71, 6.61, 32.11], [-10.72, 2.22, 32.11], [-7.68, 2.05, 32.1], [-1.13, 2.39, 32.11], [-7.65, 6.76, 32.1], [-1.16, 6.45, 32.1], [-8.98, 4.42, 32.11], [-12.45, 0.03, 32.11], [-2.98, 4.41, 32.11], [-5.83, 0.04, 32.11], [-12.28, 4.43, 32.11], [-9.15, 0.02, 32.1], [-4.41, 6.61, 32.1], [-4.4, 2.23, 32.1], [-10.58, 0.04, 30.01], [-10.85, 4.41, 30.01], [-2.83, 2.12, 29.92], [-5.98, 2.33, 29.92], [-5.98, 6.5, 29.92], [-2.83, 6.71, 29.92], [-1.22, 4.41, 29.84], [-7.56, 0.04, 29.81], [-7.61, 4.4, 29.89], [-1.2, 0.05, 29.87], [-12.29, 6.71, 29.7], [-9.14, 6.52, 29.69], [-9.15, 2.31, 29.64], [-12.26, 2.13, 29.6], [-4.56, 0.03, 29.7], [-4.27, 4.42, 29.78], [-9.18, 4.45, 27.62], [-12.3, 0.05, 27.55], [-4.41, 2.19, 27.34], [-4.42, 6.61, 27.37], [-1.32, 6.44, 27.46], [-7.41, 6.7, 27.46], [-1.43, 2.35, 27.42], [-7.54, 2.12, 27.32], [-2.73, 8.76, 27.73], [-6.04, 4.38, 27.8], [-9.28, 8.72, 27.6], [-12.14, 4.32, 27.59], [-6.01, 0.06, 27.62], [-2.84, 4.43, 27.72], [-10.61, 2.17, 27.28], [-10.79, 6.58, 27.5], [-4.31, 4.4, 25.59], [-4.49, 0.02, 25.55], [-9.08, 6.46, 25.28], [-12.31, 6.78, 25.25], [-12.33, 2.08, 25.27], [-9.16, 2.37, 24.92], [-7.51, 0.03, 25.44], [-1.25, 4.42, 25.36], [-1.48, 0.04, 25.49], [-7.37, 4.35, 25.61], [-5.92, 2.28, 24.82], [-2.85, 2.19, 24.84], [-2.85, 6.63, 24.95], [-5.97, 6.52, 24.92], [-10.94, 4.43, 25.11], [-10.45, 0.02, 25.11]], "relaxed_positions_A": [[-4.21, 1.02, 7.27], [-6.31, 7.36, 7.34], [-6.31, 2.86, 7.52], [-8.41, 4.88, 7.57], [-6.31, 3.03, 10.33], [-4.21, 0.63, 10.45], [-4.21, 5.05, 10.43], [-6.32, 7.01, 10.59], [-4.21, 5.13, 13.36], [-6.31, 2.71, 13.51], [-6.31, 7.09, 13.51], [-8.41, 0.29, 13.67], [-6.31, 7.15, 16.39], [-4.21, 4.73, 16.55], [-4.21, 0.35, 16.55], [-6.31, 2.31, 16.7], [-4.2, 0.43, 19.39], [-6.28, 6.77, 19.51], [-6.29, 2.4, 19.57], [-8.42, 4.37, 19.72], [-6.29, 2.43, 22.4], [-8.34, 0.01, 22.5], [-8.37, 4.49, 22.57], [-6.27, 6.42, 22.54], [-12.62, 1.02, 7.27], [-2.1, 7.36, 7.34], [-2.1, 2.86, 7.52], [-4.21, 4.88, 7.57], [-2.1, 3.03, 10.33], [-0.0, 0.63, 10.45], [-0.0, 5.05, 10.43], [-2.11, 7.01, 10.59], [0.0, 5.13, 13.36], [-2.1, 2.71, 13.51], [-2.1, 7.09, 13.51], [-4.21, 0.29, 13.67], [-2.1, 7.15, 16.39], [0.0, 4.73, 16.55], [0.0, 0.35, 16.55], [-2.1, 2.31, 16.7], [-12.6, 0.42, 19.42], [-2.1, 6.76, 19.58], [-2.1, 2.4, 19.59], [-4.19, 4.35, 19.73], [-2.15, 2.41, 22.46], [-4.21, -0.0, 22.48], [-4.19, 4.44, 22.65], [-2.08, 6.36, 22.7], [-8.41, 1.02, 7.27], [-10.52, 7.36, 7.34], [-10.52, 2.86, 7.52], [-0.0, 4.88, 7.57], [-10.52, 3.03, 10.33], [-8.42, 0.63, 10.45], [-8.42, 5.05, 10.43], [-10.52, 7.01, 10.59], [-8.41, 5.13, 13.36], [-10.52, 2.71, 13.51], [-10.52, 7.09, 13.51], [-12.62, 0.29, 13.67], [-10.52, 7.15, 16.39], [-8.41, 4.73, 16.55], [-8.41, 0.35, 16.55], [-10.52, 2.31, 16.7], [-8.41, 0.42, 19.41], [-10.52, 6.77, 19.63], [-10.5, 2.39, 19.61], [-12.59, 4.33, 19.82], [-10.38, 2.42, 22.58], [-12.56, 0.04, 22.47], [-0.03, 4.35, 22.76], [-10.51, 6.4, 23.12], [-9.17, 4.39, 36.53], [-12.32, 0.01, 36.53], [-4.41, 2.24, 36.64], [-4.41, 6.56, 36.64], [-1.56, 6.18, 36.52], [-7.21, 7.11, 36.52], [-1.56, 2.63, 36.52], [-7.2, 1.69, 36.52], [-2.64, 0.02, 36.5], [-6.23, 4.4, 36.49], [-9.33, 0.02, 36.51], [-12.14, 4.4, 36.51], [-5.47, 0.02, 37.52], [-3.2, 4.4, 37.46], [-10.75, 2.21, 36.77], [-10.73, 6.59, 36.77], [-3.94, 4.4, 34.9], [-4.92, 0.02, 34.91], [-9.14, 6.54, 34.58], [-12.3, 6.65, 34.55], [-12.3, 2.15, 34.55], [-9.14, 2.25, 34.58], [-7.58, 0.01, 34.25], [-1.26, 4.4, 34.27], [-1.21, 0.01, 34.35], [-7.64, 4.4, 34.35], [-5.92, 2.42, 34.22], [-2.92, 1.99, 34.23], [-2.93, 6.81, 34.24], [-5.91, 6.37, 34.23], [-10.81, 4.4, 34.14], [-10.64, 0.01, 34.13], [-2.82, 0.02, 32.1], [-6.01, 4.4, 32.1], [-10.72, 6.59, 32.1], [-10.73, 2.21, 32.1], [-7.69, 2.04, 32.1], [-1.14, 2.38, 32.1], [-7.66, 6.75, 32.1], [-1.17, 6.44, 32.1], [-8.99, 4.4, 32.1], [-12.46, 0.01, 32.1], [-2.99, 4.4, 32.1], [-5.84, 0.02, 32.1], [-12.3, 4.41, 32.1], [-9.16, 0.01, 32.1], [-4.42, 6.59, 32.1], [-4.41, 2.21, 32.1], [-10.59, 0.02, 30.0], [-10.86, 4.39, 30.0], [-2.84, 2.1, 29.92], [-5.99, 2.31, 29.92], [-5.99, 6.49, 29.91], [-2.84, 6.7, 29.92], [-1.23, 4.4, 29.82], [-7.56, 0.02, 29.83], [-7.63, 4.4, 29.88], [-1.22, 0.03, 29.83], [-12.26, 6.71, 29.69], [-9.15, 6.5, 29.65], [-9.16, 2.31, 29.66], [-12.28, 2.1, 29.61], [-4.57, 0.01, 29.65], [-4.27, 4.4, 29.74], [-9.19, 4.47, 27.53], [-12.34, 0.04, 27.49], [-4.41, 2.16, 27.36], [-4.45, 6.58, 27.42], [-1.3, 6.41, 27.48], [-7.4, 6.67, 27.41], [-1.46, 2.31, 27.43], [-7.62, 2.11, 27.29], [-2.74, 8.7, 27.68], [-6.08, 4.33, 27.8], [-9.29, 8.64, 27.65], [-12.14, 4.24, 27.59], [-6.07, 0.07, 27.58], [-2.84, 4.42, 27.66], [-10.56, 2.12, 27.31], [-10.86, 6.54, 27.4], [-4.39, 4.39, 25.61], [-4.5, -0.0, 25.55], [-9.11, 6.43, 25.16], [-12.36, 6.8, 25.17], [-12.3, 2.1, 25.3], [-9.31, 2.39, 24.86], [-7.59, 0.03, 25.43], [-1.28, 4.41, 25.38], [-1.51, 0.08, 25.42], [-7.36, 4.32, 25.57], [-5.92, 2.24, 24.79], [-2.89, 2.22, 24.81], [-2.88, 6.6, 24.96], [-6.0, 6.52, 24.91], [-10.99, 4.49, 25.11], [-10.48, 0.0, 25.19]], "largest_force_eV_per_A": 0.039}, "run_times": ["structure search with the learned potential PET-MAD and D3 (168 atoms): 302 s on 16 vCPUs (AMD EPYC).", "r²SCAN+rVV10 potentials and edges of a bulk crystal in our DFT code (4 atoms): 5 s on 16 vCPUs (AMD EPYC).", "HSE06 band edges of a bulk crystal in our DFT code (4 atoms): 12 s on 16 vCPUs (AMD EPYC).", "r²SCAN+rVV10 relaxation of a slab in our DFT code, 5 runs (72 to 168 atoms): 105 to 902 s each on 16 vCPUs (Intel Xeon).", "r²SCAN+rVV10 single point of a slab in our DFT code, 2 runs (168 atoms): 395 to 484 s each on 60 vCPUs (Intel Xeon).", "r²SCAN+rVV10 single point of a slab in our DFT code, 3 runs (72 to 96 atoms): 93 to 626 s each on 16 vCPUs (Intel Xeon)."]}